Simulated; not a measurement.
{"material": "P4₂/mnm MoO₂(100) on Pnma NdScO₃(001)", "family": "metals on semiconductors and insulators", "design": {"substrate": "NdScO3", "film": "MoO2 P4_2/mnm", "fit": 1}, "method": "One abrupt interface between two stoichiometric slabs in vacuum, at 0 K, with the film strained to the substrate. Indices are on the axes of each space group's standard setting. Each crystal was relaxed beforehand in r²SCAN+rVV10 in VASP. The learned potential PET-MAD ranked its faces and endings, and with D3 chose the arrangement, and but for magnetic metals and some other magnets set the film's thinning and inner displacements and each slab's far face, which DFT holds as they are. r²SCAN+rVV10 in our DFT code (PAW, 480 eV, dipole correction) relaxed up to 6 Å on each side of the interface, and the same atoms of each slab alone, for up to three pairs of endings. The values are those of the pair with the highest work of separation less the cost of its two cuts, which is the potential's less what the bare slabs gain in DFT. Band edges are those of the unstrained bulk crystals in HSE06, plus any spin–orbit shift from r²SCAN in VASP, lined up by the atoms' potentials in each slab's middle, and followed to the interface along any field there.", "check_against_measurements": {"summary": "The barriers were compared with published measurements on 249 pairs, whatever face was measured and with a pair's two barriers related by its measured gap, and were 0.45 eV off for electrons and 0.53 for holes (root mean square), with the largest misses on wide gaps. Their differences between two substrates under one metal beat predicting none, though for electrons only narrowly without the gaps of over 5 eV, but those between two metals on one substrate didn't: they were 0.44 eV off against 0.38, though 70% of those measured at 0.2 eV or more had the right sign. The works were compared with those of 62 pairs, mostly from liquid drops on ceramics or glass and then raised by 28% (the median by which the solid metals' calculated surface energies exceed their liquids' measured surface tensions), and were 0.76 J/m² too high on average, most of all on nitrides, SiC and diamond, and their differences were worse than predicting none (1.04 against 0.54 J/m²). The dipole is unchecked. Where two metals' barriers were calculated to differ by 0.65 eV or more, the measured difference was typically a third of that, so a ranking of metals is the calculation's, and may not hold in real contacts. The 25 electron barriers that were calculated at 0.6 eV or less, with 1.5 eV or more for holes, were 0.5 eV too low on average. About a fifth of the library was added after this comparison: most of its magnets, ordered alloys and semimetals, every crystal of over 24 atoms, and those with Pr, Nd or a noble gas. Eleven electron barriers with those metals, seven of them Cr's, were then 0.77 eV off, or 0.43 without Cr on BN, which was 2.2 eV too low. Three more were stopped unfinished.", "properties": {"electron barrier": {"bar": "missed, with an error in a change of substrate of 0.63 eV, against a bar of 0.40 and 1.31 for predicting no change", "least_change_taken_as_resolved": "0.65 eV"}, "hole barrier": {"bar": "missed, with an error in a change of substrate of 0.80 eV, against a bar of 0.40 and 1.71 for predicting no change", "least_change_taken_as_resolved": "0.8 eV"}}, "failed": {"a barrier's change between two metals on one substrate": "an error of 0.44 eV, against a bar of 0.40 and 0.38 for predicting no change", "work of separation": "an error in a change of 1.04 J/m², against a bar of 0.45 and 0.54 for predicting no change"}}, "known_limit": "Against measurements of liquid metals on crystals with a gap, this method's works of separation did worse than predicting no change. They are those of ideal, clean faces, and can be many times the measured ones, above all on diamond, SiC and nitrides.", "warnings": ["MoO₂ is taken to have no magnetic order, and so has no spin here, whether or not r²SCAN would give it a moment.", "The 4f electrons of Nd are held in the core, as for a trivalent atom, by pslibrary's PAW files with an added f projector that was set by agreement with VASP.", "In real NdScO₃, 4f levels can lie inside this gap, which may then be narrower by half an eV or more, and neither code has them.", "Nothing tests how far the two crystals would react in time, or whether this interface could be grown. Other faces, endings or oxygen contents can give very different values."], "caution": "Some of these results are doubtful; see the notes after them.", "substrate": {"formula": "NdScO3", "space_group": "Pnma", "lattice_lengths_A": [5.796, 8.004, 5.571], "face": "(001)", "cells_in_the_ending": 1, "outer_planes_before_relaxing": "O₂, O at 0.5 Å, Nd₂Sc₂ at 1.1 Å, O at 1.7 Å", "on_the_relaxed_bare_face": "each element's outermost atom lies at a depth of 0.0 Å for O, 0.5 Å for Nd and 0.8 Å for Sc", "hse06_gap_eV": 6.12, "r2scan_rvv10_gap_without_spin_orbit_coupling_eV": 4.91, "spin_orbit_coupling_included": true, "bare_ionisation_energy_eV": 6.48, "bare_electron_affinity_eV": 0.36}, "film": {"formula": "MoO2", "space_group": "P4_2/mnm", "lattice_lengths_A": [4.912, 4.912, 2.706], "face": "(100)", "cells_in_the_ending": 1, "outer_planes_before_relaxing": "O, Mo at 1.1 Å, O at 2.1 Å, O at 2.5 Å", "on_the_relaxed_bare_face": "each element's outermost atom lies at a depth of 0.0 Å for O and 1.3 Å for Mo", "note": "The lattice lengths are the unstrained crystal's, and the bare levels the strained film's.", "bare_work_function_eV": 5.84}, "fit": "7 cells of MoO₂(100) on 2 of NdScO₃(001), with [013] along [110], in 92.8 Å² and 245 atoms; the film is strained by +4.3% and −4.4% in the plane and −0.2% along its normal", "values": {"electron_barrier_eV": 3.57, "hole_barrier_eV": 2.55, "work_of_separation_J_per_m2": 1.28, "shortest_distance_across_A": 1.82, "interface_dipole_eV": 1.91}, "standard_errors": {}, "definitions": {"electron_barrier_eV": "The substrate's conduction edge less the Fermi level.", "hole_barrier_eV": "The Fermi level less the substrate's valence edge.", "work_of_separation_J_per_m2": "The energy to part the interface into two relaxed slabs, with the film still strained.", "shortest_distance_across_A": "The shortest distance between an atom of the substrate and one of the film.", "interface_dipole_eV": "How far joining raises the film's levels against the substrate's, from where a common vacuum level puts them."}, "search": ["the learned potential PET-MAD, with D3's dispersion, relaxed 32 placings, and has a work of separation of 1.09 J/m² for this one", "NdScO₃ ends, before relaxing and in one cell of its face, in O₂, O at 0.5 Å, Nd₂Sc₂ at 1.1 Å, O at 1.7 Å", "MoO₂ ends, before relaxing and in one cell of its face, in O, Mo at 1.1 Å, O at 2.1 Å, O at 2.5 Å", "the potential has no spin, and was given La in place of Nd"], "other_endings": [], "bonding": "shortest distance across 1.82 Å (Mo–O, the film's atom first); contacts within 1.17 times their covalent radii and 0.7 Å of both atoms' shortest: Mo–O 2.2 per nm² at 1.82–1.91 Å, O–Sc 2.2 per nm² at 2.26–2.32 Å, O–Nd 5.4 per nm² at 2.40–2.89 Å, Mo–Nd 1.1 per nm² at 3.89 Å", "structure": {"cell_A": [[5.796, 8.004, 0.0], [-5.796, 8.004, 0.0], [0.0, 0.0, 46.08]], "symbols": "O O O Nd Sc Sc Nd O O O O O O Nd Sc Sc Nd O O O O O O Nd Sc Sc Nd O O O O O O Nd Sc Sc Nd O O O O O O Nd Sc Sc Nd O O O O O O Nd Sc Sc Nd O O O O O O Nd Sc Sc Nd O O O O O O Nd Sc Sc Nd O O O O O O Nd Sc Sc Nd O O O O O O Nd Sc Sc Nd O O O O O O Nd Sc Sc Nd O O O O O O Nd Sc Sc Nd O O O O O O Nd Sc Sc Nd O O O O O O Nd Sc Sc Nd O O O O Mo O O Mo O O Mo O O Mo O O Mo O O Mo O O Mo O O Mo O O Mo O O Mo O O Mo O O Mo O O Mo O O Mo O O Mo O O Mo O O Mo O O Mo O O Mo O O Mo O O Mo O O Mo O O Mo O O Mo O O Mo O O Mo O O Mo O O Mo O O Mo O O Mo O O Mo O O Mo O O Mo O O Mo O O Mo O", "substrate_atoms": 140, "positions_from_the_learned_potential_A": [[2.08, 3.92, 6.99], [-3.71, 8.09, 6.99], [-0.26, 6.01, 7.25], [-2.69, 10.01, 7.82], [-5.52, 7.93, 7.86], [0.27, 4.08, 7.86], [3.14, 6.01, 7.59], [-0.18, 10.01, 7.96], [-1.64, 12.35, 9.02], [4.16, 7.66, 9.02], [1.11, 4.31, 9.64], [1.11, 7.69, 9.63], [-3.12, 10.01, 10.1], [-0.28, 14.01, 10.61], [-2.88, 7.99, 10.67], [-2.88, 12.02, 10.67], [0.26, 2.0, 10.69], [3.1, 6.0, 11.23], [-1.16, 11.56, 11.82], [-1.16, 8.44, 11.82], [1.74, 3.54, 12.39], [-4.05, 8.46, 12.39], [0.23, 6.0, 12.89], [-2.57, 10.0, 13.41], [0.0, 0.0, 13.49], [0.0, 4.0, 13.49], [2.57, 6.0, 13.58], [-0.23, 10.0, 14.1], [-1.74, 12.46, 14.6], [4.05, 7.55, 14.6], [1.15, 4.46, 15.18], [1.15, 7.55, 15.18], [-3.13, 10.0, 15.67], [-0.33, 14.01, 16.2], [-2.9, 8.0, 16.28], [2.9, 4.0, 16.28], [0.33, 2.0, 16.36], [3.13, 6.0, 16.89], [-1.15, 11.55, 17.38], [-1.15, 8.46, 17.38], [1.74, 3.54, 17.97], [-4.05, 8.46, 17.97], [0.23, 6.0, 18.46], [-2.57, 10.0, 18.98], [0.0, 0.0, 19.07], [0.0, 4.0, 19.07], [2.57, 6.0, 19.15], [-0.23, 10.0, 19.67], [-1.74, 12.46, 20.17], [4.05, 7.55, 20.17], [1.19, 4.38, 20.74], [1.16, 7.58, 20.71], [-2.97, 9.99, 21.4], [-0.29, 14.05, 21.85], [-2.86, 7.99, 21.91], [-2.89, 12.01, 21.91], [0.34, 1.93, 22.07], [3.01, 6.04, 22.35], [-1.04, 11.92, 22.8], [-1.02, 8.02, 22.87], [1.93, 3.7, 23.78], [-3.9, 8.3, 23.73], [0.36, 6.05, 24.35], [-3.11, 9.97, 25.25], [5.67, 7.95, 24.95], [-0.09, 4.06, 24.7], [2.74, 6.14, 24.69], [-0.78, 9.97, 24.62], [-1.46, 12.3, 26.19], [3.79, 7.98, 25.44], [2.08, 11.93, 6.99], [2.08, 8.09, 6.99], [-0.26, 14.01, 7.25], [3.11, 10.01, 7.82], [0.27, 7.93, 7.86], [0.27, 12.08, 7.86], [-2.66, 6.01, 7.59], [-0.18, 2.0, 7.96], [-1.64, 4.34, 9.02], [-1.64, 7.66, 9.02], [1.11, 12.32, 9.64], [-4.69, 7.69, 9.63], [2.68, 10.01, 10.1], [-0.28, 6.0, 10.61], [2.92, 7.99, 10.67], [-2.88, 4.02, 10.67], [0.26, 10.01, 10.69], [-2.7, 6.0, 11.23], [-1.16, 3.56, 11.82], [4.63, 8.44, 11.82], [1.74, 11.55, 12.39], [1.74, 8.46, 12.39], [0.23, 14.01, 12.89], [3.23, 10.0, 13.41], [0.0, 8.0, 13.49], [-0.0, 12.01, 13.49], [-3.23, 6.0, 13.58], [-0.23, 2.0, 14.1], [-1.74, 4.46, 14.6], [-1.74, 7.55, 14.6], [1.15, 12.46, 15.18], [-4.64, 7.55, 15.18], [2.67, 10.0, 15.67], [-0.33, 6.0, 16.2], [2.9, 8.0, 16.28], [-2.9, 4.0, 16.28], [0.33, 10.0, 16.36], [-2.67, 6.0, 16.89], [-1.15, 3.54, 17.38], [4.64, 8.46, 17.38], [1.74, 11.55, 17.97], [1.74, 8.46, 17.97], [0.23, 14.01, 18.46], [3.23, 10.0, 18.98], [0.0, 8.0, 19.07], [-0.0, 12.01, 19.07], [-3.23, 6.0, 19.15], [-0.23, 2.0, 19.67], [-1.74, 4.46, 20.17], [-1.74, 7.55, 20.17], [1.19, 12.45, 20.7], [-4.61, 7.64, 20.76], [2.64, 10.01, 21.35], [-0.25, 5.96, 21.86], [2.88, 8.02, 21.84], [2.88, 11.99, 21.82], [0.18, 9.96, 21.99], [-2.75, 5.96, 22.37], [-1.03, 3.68, 22.82], [4.7, 8.28, 22.89], [1.62, 11.59, 23.6], [1.64, 8.43, 23.59], [0.15, 13.98, 24.26], [3.24, 10.03, 24.56], [-0.11, 8.07, 24.64], [-0.17, 11.9, 24.54], [-3.2, 5.97, 24.63], [0.0, 1.98, 24.8], [-1.94, 4.32, 25.29], [-1.74, 7.29, 26.08], [-3.47, 7.0, 39.09], [1.01, 14.57, 37.77], [-2.34, 3.62, 36.89], [1.44, 13.28, 36.5], [-2.71, 4.9, 35.34], [2.26, 11.35, 34.32], [-3.15, 6.21, 34.02], [1.01, 14.6, 32.92], [-2.29, 3.56, 31.84], [1.43, 13.36, 31.51], [-2.74, 4.86, 30.44], [2.2, 11.33, 29.28], [-3.11, 6.12, 28.88], [-4.75, 6.85, 28.13], [3.86, 10.47, 26.87], [3.98, 10.43, 39.09], [2.67, 10.0, 37.77], [-0.68, 15.05, 36.89], [3.09, 8.71, 36.5], [4.74, 8.33, 35.34], [3.91, 6.78, 34.32], [4.3, 9.64, 34.02], [2.67, 10.02, 32.92], [-0.66, 14.96, 31.88], [3.07, 8.7, 31.58], [4.61, 8.17, 30.51], [3.92, 6.66, 29.35], [4.27, 9.57, 29.12], [2.55, 9.89, 28.13], [-0.31, 14.58, 26.85], [-0.16, 13.86, 39.09], [-1.47, 13.43, 37.77], [0.98, 10.48, 36.89], [-1.05, 12.14, 36.5], [0.6, 11.76, 35.34], [-0.22, 10.21, 34.32], [0.16, 13.07, 34.02], [-1.47, 13.45, 32.92], [1.03, 10.48, 31.84], [-1.04, 12.13, 31.43], [0.67, 11.86, 30.47], [-0.21, 10.32, 29.49], [0.17, 13.08, 28.86], [-1.56, 13.26, 27.81], [1.28, 9.35, 26.63], [-0.99, 8.14, 39.09], [-2.3, 7.71, 37.77], [0.15, 4.76, 36.89], [-1.87, 6.42, 36.5], [-0.23, 6.04, 35.34], [-1.05, 4.49, 34.32], [-0.66, 7.35, 34.02], [-2.3, 7.74, 32.92], [0.15, 4.71, 31.82], [-1.94, 6.46, 31.49], [-0.34, 5.99, 30.48], [-1.09, 4.45, 29.26], [-0.64, 7.36, 28.81], [-2.43, 7.7, 27.79], [0.72, 3.87, 26.79], [0.67, 3.57, 39.09], [-0.65, 3.14, 37.77], [-3.99, 8.19, 36.89], [-0.22, 1.85, 36.5], [-4.37, 9.47, 35.34], [-5.19, 7.92, 34.32], [0.99, 2.78, 34.02], [-0.65, 3.16, 32.92], [-3.96, 8.17, 31.91], [-0.2, 1.79, 31.49], [-4.24, 9.5, 30.53], [-5.2, 7.97, 29.53], [1.01, 2.71, 29.01], [-0.64, 3.05, 28.16], [-4.19, 8.25, 26.78], [1.5, 9.29, 39.09], [0.18, 8.86, 37.77], [2.63, 5.91, 36.89], [0.61, 7.56, 36.5], [2.26, 7.19, 35.34], [1.43, 5.63, 34.32], [1.82, 8.49, 34.02], [0.18, 8.88, 32.92], [2.67, 5.86, 31.9], [0.56, 7.51, 31.46], [2.37, 7.16, 30.52], [1.4, 5.62, 29.55], [1.82, 8.38, 29.07], [0.12, 9.07, 28.15], [2.46, 5.99, 27.08], [3.15, 4.71, 39.09], [1.84, 4.28, 37.77], [-1.51, 9.34, 36.89], [-3.53, 10.99, 36.5], [-1.88, 10.62, 35.34], [-2.71, 9.06, 34.32], [-2.32, 11.92, 34.02], [1.84, 4.3, 32.92], [-1.48, 9.27, 31.88], [-3.53, 11.05, 31.55], [-2.0, 10.46, 30.48], [-2.74, 8.89, 29.41], [-2.3, 11.75, 28.94], [1.92, 4.5, 28.17], [-1.5, 9.48, 27.26]], "relaxed_positions_A": [[2.08, 3.92, 6.99], [-3.71, 8.09, 6.99], [-0.26, 6.01, 7.25], [-2.69, 10.01, 7.82], [-5.52, 7.93, 7.86], [0.27, 4.08, 7.86], [3.14, 6.01, 7.59], [-0.18, 10.01, 7.96], [-1.64, 12.35, 9.02], [4.16, 7.66, 9.02], [1.11, 4.31, 9.64], [1.11, 7.69, 9.63], [-3.12, 10.01, 10.1], [-0.28, 14.01, 10.61], [-2.88, 7.99, 10.67], [-2.88, 12.02, 10.67], [0.26, 2.0, 10.69], [3.1, 6.0, 11.23], [-1.16, 11.56, 11.82], [-1.16, 8.44, 11.82], [1.74, 3.54, 12.39], [-4.05, 8.46, 12.39], [0.23, 6.0, 12.89], [-2.57, 10.0, 13.41], [0.0, 0.0, 13.49], [0.0, 4.0, 13.49], [2.57, 6.0, 13.58], [-0.23, 10.0, 14.1], [-1.74, 12.46, 14.6], [4.05, 7.55, 14.6], [1.15, 4.46, 15.18], [1.15, 7.55, 15.18], [-3.13, 10.0, 15.67], [-0.33, 14.01, 16.2], [-2.9, 8.0, 16.28], [2.9, 4.0, 16.28], [0.33, 2.0, 16.36], [3.13, 6.0, 16.89], [-1.15, 11.55, 17.38], [-1.15, 8.46, 17.38], [1.74, 3.54, 17.97], [-4.05, 8.46, 17.97], [0.23, 6.0, 18.46], [-2.57, 10.0, 18.98], [0.0, 0.0, 19.07], [0.0, 4.0, 19.07], [2.57, 6.0, 19.15], [-0.23, 10.0, 19.67], [-1.74, 12.46, 20.17], [4.05, 7.55, 20.17], [1.2, 4.4, 20.76], [1.19, 7.53, 20.7], [-3.06, 10.0, 21.37], [-0.33, 14.05, 21.75], [-2.86, 7.99, 21.89], [-2.86, 12.02, 21.9], [0.36, 1.95, 21.97], [3.11, 6.04, 22.36], [-0.94, 11.87, 22.64], [-0.96, 8.08, 22.71], [2.06, 3.81, 23.85], [-3.81, 8.24, 23.76], [0.27, 6.06, 24.2], [-3.13, 9.95, 25.15], [5.68, 7.93, 24.75], [-0.06, 4.06, 24.64], [2.59, 6.22, 24.57], [-0.82, 9.99, 24.52], [-1.28, 12.31, 26.19], [3.84, 7.93, 25.32], [2.08, 11.93, 6.99], [2.08, 8.09, 6.99], [-0.26, 14.01, 7.25], [3.11, 10.01, 7.82], [0.27, 7.93, 7.86], [0.27, 12.08, 7.86], [-2.66, 6.01, 7.59], [-0.18, 2.0, 7.96], [-1.64, 4.34, 9.02], [-1.64, 7.66, 9.02], [1.11, 12.32, 9.64], [-4.69, 7.69, 9.63], [2.68, 10.01, 10.1], [-0.28, 6.0, 10.61], [2.92, 7.99, 10.67], [-2.88, 4.02, 10.67], [0.26, 10.01, 10.69], [-2.7, 6.0, 11.23], [-1.16, 3.56, 11.82], [4.63, 8.44, 11.82], [1.74, 11.55, 12.39], [1.74, 8.46, 12.39], [0.23, 14.01, 12.89], [3.23, 10.0, 13.41], [0.0, 8.0, 13.49], [0.0, 12.01, 13.49], [-3.23, 6.0, 13.58], [-0.23, 2.0, 14.1], [-1.74, 4.46, 14.6], [-1.74, 7.55, 14.6], [1.15, 12.46, 15.18], [-4.64, 7.55, 15.18], [2.67, 10.0, 15.67], [-0.33, 6.0, 16.2], [2.9, 8.0, 16.28], [-2.9, 4.0, 16.28], [0.33, 10.0, 16.36], [-2.67, 6.0, 16.89], [-1.15, 3.54, 17.38], [4.64, 8.46, 17.38], [1.74, 11.55, 17.97], [1.74, 8.46, 17.97], [0.23, 14.01, 18.46], [3.23, 10.0, 18.98], [0.0, 8.0, 19.07], [0.0, 12.01, 19.07], [-3.23, 6.0, 19.15], [-0.23, 2.0, 19.67], [-1.74, 4.46, 20.17], [-1.74, 7.55, 20.17], [1.22, 12.51, 20.69], [-4.6, 7.61, 20.76], [2.63, 10.01, 21.29], [-0.32, 5.96, 21.76], [2.89, 8.01, 21.8], [2.88, 11.99, 21.8], [0.26, 9.96, 21.95], [-2.69, 5.95, 22.4], [-1.04, 3.65, 22.82], [4.74, 8.34, 22.82], [1.7, 11.56, 23.61], [1.68, 8.43, 23.58], [0.22, 13.95, 24.11], [3.35, 10.02, 24.49], [-0.19, 8.09, 24.5], [-0.14, 11.9, 24.42], [-3.2, 5.91, 24.58], [0.11, 1.99, 24.68], [-1.88, 4.28, 25.39], [-1.79, 7.34, 25.92], [-3.33, 7.13, 39.0], [1.15, 14.7, 37.67], [-2.19, 3.75, 36.79], [1.58, 13.41, 36.41], [-2.57, 5.03, 35.24], [2.4, 11.48, 34.23], [-3.0, 6.34, 33.92], [1.15, 14.73, 32.83], [-2.15, 3.69, 31.74], [1.58, 13.47, 31.41], [-2.6, 4.97, 30.31], [2.37, 11.48, 29.15], [-2.97, 6.21, 28.75], [-4.6, 6.98, 28.05], [4.18, 10.18, 26.74], [4.12, 10.56, 39.0], [2.81, 10.13, 37.67], [-0.54, 15.19, 36.79], [3.24, 8.84, 36.41], [4.88, 8.46, 35.24], [4.06, 6.91, 34.23], [4.45, 9.77, 33.92], [2.81, 10.15, 32.83], [-0.52, 15.09, 31.8], [3.21, 8.83, 31.5], [4.74, 8.28, 30.42], [4.07, 6.78, 29.25], [4.41, 9.7, 29.09], [2.78, 10.03, 28.04], [-0.06, 14.67, 26.7], [-0.02, 13.99, 39.0], [-1.33, 13.56, 37.67], [1.12, 10.61, 36.79], [-0.9, 12.27, 36.41], [0.74, 11.89, 35.24], [-0.08, 10.34, 34.23], [0.31, 13.2, 33.92], [-1.33, 13.58, 32.83], [1.17, 10.61, 31.74], [-0.88, 12.27, 31.36], [0.82, 11.98, 30.36], [-0.08, 10.42, 29.39], [0.3, 13.2, 28.76], [-1.37, 13.34, 27.68], [1.41, 9.53, 26.57], [-0.84, 8.27, 39.0], [-2.16, 7.84, 37.67], [0.29, 4.89, 36.79], [-1.73, 6.55, 36.41], [-0.08, 6.17, 35.24], [-0.91, 4.62, 34.23], [-0.52, 7.48, 33.92], [-2.16, 7.87, 32.83], [0.29, 4.84, 31.74], [-1.77, 6.6, 31.39], [-0.22, 6.1, 30.35], [-0.93, 4.55, 29.12], [-0.49, 7.48, 28.65], [-2.34, 7.8, 27.69], [0.86, 3.96, 26.7], [0.81, 3.7, 39.0], [-0.5, 3.27, 37.67], [-3.85, 8.32, 36.79], [-0.07, 1.98, 36.41], [-4.22, 9.6, 35.24], [-5.05, 8.05, 34.23], [1.14, 2.91, 33.92], [-0.5, 3.29, 32.83], [-3.81, 8.31, 31.82], [-0.05, 1.92, 31.41], [-4.09, 9.65, 30.42], [-5.05, 8.12, 29.46], [1.15, 2.87, 28.94], [-0.52, 3.12, 27.98], [-4.04, 8.61, 26.94], [1.64, 9.42, 39.0], [0.32, 8.99, 37.67], [2.77, 6.04, 36.79], [0.75, 7.69, 36.41], [2.4, 7.32, 35.24], [1.57, 5.77, 34.23], [1.96, 8.62, 33.92], [0.32, 9.01, 32.83], [2.83, 6.0, 31.79], [0.71, 7.64, 31.34], [2.53, 7.31, 30.4], [1.54, 5.74, 29.42], [1.95, 8.57, 28.98], [0.25, 9.19, 28.03], [2.66, 6.07, 26.99], [3.3, 4.84, 39.0], [1.98, 4.41, 37.67], [-1.37, 9.47, 36.79], [-3.39, 11.12, 36.41], [-1.74, 10.75, 35.24], [-2.57, 9.2, 34.23], [-2.18, 12.05, 33.92], [1.98, 4.44, 32.83], [-1.34, 9.41, 31.81], [-3.38, 11.19, 31.46], [-1.86, 10.59, 30.39], [-2.57, 8.99, 29.36], [-2.17, 11.89, 28.86], [2.06, 4.61, 28.08], [-1.36, 9.55, 27.15]], "largest_force_eV_per_A": 0.054}, "notes_on_the_results": {"warnings": ["The joined cell has rearranged, moving an atom of O in MoO₂ by 1.6 Å, and another search could end elsewhere.", "The crystals have begun to react or mix, and the values include that. These atoms have lost at least half of their shortest bonds to their own crystal, and are bonded to the other: 1 O of NdScO₃ (from Nd to Mo)."]}, "run_times": ["structure search with the learned potential PET-MAD and D3 (245 atoms): 558 s on 16 vCPUs (AMD EPYC).", "r²SCAN+rVV10 potentials and edges of a bulk crystal in our DFT code (20 atoms): 8 s on 16 vCPUs (AMD EPYC).", "HSE06 band edges of a bulk crystal in our DFT code (20 atoms): 75 s on 60 vCPUs (AMD EPYC).", "r²SCAN+rVV10 relaxation of a slab in our DFT code, 5 runs (105 to 245 atoms): 133 to 2,176 s each on 16 vCPUs (AMD EPYC, Intel Xeon).", "r²SCAN+rVV10 single point of a slab in our DFT code (245 atoms): 319 s on 60 vCPUs (AMD EPYC).", "r²SCAN+rVV10 single point of a slab in our DFT code, 2 runs (105 to 140 atoms): 121 to 204 s each on 16 vCPUs (AMD EPYC)."]}